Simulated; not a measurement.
{"subject": "Segregation of Zr to the Σ3 (111)[1-10] symmetric tilt boundary of Rh (fcc)", "series": ["Guests at the Σ3 (111)[1-10] symmetric tilt boundary of Rh (fcc), in which the guest changes", "Zr at the grain boundaries of Rh (fcc), in which the boundary changes", "Zr at the Σ3 (111)[1-10] symmetric tilt boundary of fcc metals, in which the host changes"], "method": "Plane-wave PAW r²SCAN, at a cutoff of 450 eV, with no spin–orbit coupling, zero-point energy or entropy. The periodic cell has 144 sites and one guest for every 0.75 nm² of the boundary, 9.3 Å from its images. Its size is fixed, and its second boundary, whose atoms are held, is 13.2 Å away. The learned potential PET-MAD proposed forms at the boundary from 15 starts. r²SCAN relaxed 2 of those forms, mostly the likeliest to be lowest. The perfect crystal, in a cell of 108 sites, was searched likewise. The starts had the guest both on sites and in holes, and an atom that it replaces goes to the perfect crystal. A guest beside a vacancy wasn't tried, and a large one may lie lower there. Relaxations ran to 0.015 eV/Å, looser than the program's default, on 6 k-points with a Gaussian smearing of 0.25 eV. Each energy is a single point on 30 k-points, at a smearing of 0.15 eV, with a search for lower electronic states, extrapolated to no smearing. In those the program solves a few k-points and interpolates to the rest, which isn't its default, and the search's trials take a coarser mesh. The other cells' meshes are about as dense. The other methods are such single points on r²SCAN's lowest structures, scaled to their own volume of Rh: PBEsol (360 eV, lengths × 0.9943) and RPBE (360 eV, lengths × 1.0142). Neighbours are an element's atoms up to 1.25 times as far as its nearest. A segregation energy is a form's energy less that of the guest's lowest form in the perfect crystal, so a negative one means that the boundary binds it. Whether the guest would dissolve or precipitate isn't tested.", "known_errors": "In our tests on 14 cases in metals, twice the area moved the lowest segregation energy by 0.04 eV on average (6% of the mean size, and at most 0.20 eV), and the change in the work of separation by 0.05 eV on average (5% of the mean size, and at most 0.39 eV). Harder searches on other potentials found a form over 0.05 eV lower, in the bulk or at the boundary, in none of 40 random cases, and on the faces in 1 of 40.", "lab_check": "This sort missed its lab check, of segregation energies in metals. Differences between guests' enthalpies in one metal were off by 0.43 eV, or 139% of their measured size. The median of three of our higher-energy boundaries stood for a polycrystal. Ours is the lowest site's energy at 0 K, while a measurement is made hot, and averages over many sites.", "clean_boundary": {"method": "r²SCAN", "crystal": "fcc", "sigma": 3, "disorientation_deg": 60.0, "energy_J_m2": 0.133, "excess_volume_A": 0.0, "work_of_separation_J_m2": 4.39, "roomiest_hole_radius_A": 1.9, "roomiest_hole_radius_in_the_bulk_A": 1.9, "repeat_in_coincidence_cells": 1, "found_by": "A search of 3,485 trials on interatomic potentials, ranked by the learned PET-MAD, varied the grains' slide, the boundary's number of atoms and its repeat, at the crystal's composition. r²SCAN relaxed the lowest candidates, and this is the lowest of those that ended soundly, or the simplest that ties with it."}, "in_the_perfect_crystal": [{"form": "in place of Rh", "r²SCAN": {"site_without_the_guest": {"neighbours": "12 Rh at a mean 2.69 Å", "Voronoi_volume_A3": 13.7}, "guest_to_neighbours_A": {"Rh": [2.72, 2.72, 2.72, 2.72, 2.72, 2.72, 2.72, 2.72, 2.72, 2.72, 2.72, 2.72]}, "guest_Voronoi_volume_A3": 14.2, "largest_move_of_the_host_A": 0.04, "guest_Bader_charge_e": 1.73}}], "at_the_boundary": [{"form": "in place of Rh, 2.2 Å from the plane", "such_places_per_nm2": 31.98, "r²SCAN": {"site_without_the_guest": {"neighbours": "12 Rh at a mean 2.69 Å", "Voronoi_volume_A3": 13.7}, "guest_to_neighbours_A": {"Rh": [2.71, 2.71, 2.71, 2.71, 2.71, 2.71, 2.71, 2.71, 2.72, 2.75, 2.75, 2.75]}, "guest_Voronoi_volume_A3": 14.2, "largest_move_of_the_host_A": 0.07, "guest_Bader_charge_e": 1.72, "segregation_energy_eV": -0.1}}, {"form": "in place of Rh, on the plane", "such_places_per_nm2": 15.99, "r²SCAN": {"site_without_the_guest": {"neighbours": "12 Rh at a mean 2.69 Å", "Voronoi_volume_A3": 13.8}, "guest_to_neighbours_A": {"Rh": [2.72, 2.72, 2.72, 2.72, 2.72, 2.72, 2.72, 2.72, 2.72, 2.72, 2.72, 2.72]}, "guest_Voronoi_volume_A3": 14.2, "largest_move_of_the_host_A": 0.05, "guest_Bader_charge_e": 1.71, "segregation_energy_eV": 0.0}}], "lowest_form": {"segregation_energy_eV": {"r²SCAN": -0.1, "PBEsol": -0.1, "RPBE": -0.08}, "agreement": "The methods agree on the sign. In r²SCAN, PBEsol and RPBE the boundary binds the guest. They span 0.02 eV, or 20% of the largest."}, "cohesion": {"method": "The cell is parted at the weakest cut that was found for the clean boundary (others may be as weak) by 13 Å of vacuum, with a dipole correction, and relaxed. The change in the work of separation is the guest's energy on the faces less that in its lowest form at the boundary (Rice and Wang's measure), so a positive one strengthens it and a negative one embrittles it. This is ideal brittle parting, with no plasticity, and it matters only as far as the guest gathers there. r²SCAN relaxed 2 of the potential's forms on the faces.", "lab_check": "This sort passed its lab check, of the sign of a guest's effect on cohesion in metals. Most of those measurements are loose, and the size of the change is unchecked.", "doubts": ["Some of these results are doubtful; see the notes after them."], "with_the_guest_in_its_lowest_form_on_or_just_under_either_face": {"form": "in place of Rh, 2.0 Å beneath the outermost plane of a face", "r²SCAN": {"site_without_the_guest": {"neighbours": "12 Rh at a mean 2.68 Å", "Voronoi_volume_A3": 13.5}, "guest_to_neighbours_A": {"Rh": [2.66, 2.66, 2.66, 2.7, 2.7, 2.7, 2.7, 2.7, 2.7, 2.78, 2.78, 2.79]}, "guest_Voronoi_volume_A3": 14.1, "largest_move_of_the_host_A": 0.1, "guest_Bader_charge_e": 1.74, "change_in_work_function_eV": -0.05, "segregation_energy_eV": -0.41}, "change_in_work_of_separation_eV_per_guest": {"r²SCAN": -0.31, "PBEsol": -0.3, "RPBE": -0.3}, "at_this_coverage": {"r²SCAN": {"J_m2": -0.07, "percent_of_the_clean_work": -1.5}}, "agreement": "The methods agree on the sign. In r²SCAN, PBEsol and RPBE it lowers the work of separation of the boundary. They span 0.01 eV, or 3% of the largest."}, "with_the_guest_left_where_that_cut_finds_it": "the same form", "notes_on_the_results": {"doubts": ["In r²SCAN, on the faces, the cell without the guest is magnetic, which may be an artefact."]}}, "structure": {"about": "The lowest form at the boundary, relaxed in r²SCAN, in Å, from the guest outwards. The boundary is normal to z.", "cell": [[8.062, 4.655, 0.0], [-8.062, 4.655, 0.0], [0.0, 0.0, 26.337]], "atoms": "Zr 0.00 0.00 0.00; Rh -1.35 -2.35 -0.04; Rh -2.71 0.00 -0.04; Rh 1.35 2.34 -0.04; Rh 2.71 0.00 -0.04; Rh -1.35 2.34 -0.04; Rh 1.35 -2.35 -0.04; Rh 1.38 -0.80 2.20; Rh 0.00 1.59 2.20; Rh -1.38 -0.80 2.20; Rh 0.00 -1.57 -2.26; Rh -1.36 0.79 -2.26; Rh 1.36 0.78 -2.26; Rh 2.68 1.55 2.16; Rh 0.00 -3.10 2.16; Rh -2.68 1.55 2.16; Rh -2.68 -1.55 -2.23; Rh 2.68 -1.55 -2.23; Rh 0.00 3.10 -2.23; Rh 0.00 0.00 4.36; Rh 4.04 -0.78 2.17; Rh -4.04 -0.78 2.17; Rh 4.03 2.33 -0.04; Rh -4.03 2.33 -0.04; Rh 0.00 -4.65 -0.04; Rh -4.03 0.78 -2.24; Rh 4.04 0.78 -2.24; Rh -1.34 -0.77 -4.43; Rh 1.35 -0.77 -4.43; Rh 0.00 1.55 -4.43; Rh -1.34 -2.33 4.38; Rh -2.69 0.01 4.38; Rh 1.34 -2.33 4.38; Rh -1.35 2.33 4.38; Rh 2.69 0.01 4.38; Rh 1.35 2.33 4.38; Rh -5.37 0.00 -0.04; Rh 5.37 0.00 -0.04; Rh -2.70 1.56 -4.46; Rh 0.00 -3.12 -4.46; Rh 2.71 1.56 -4.46; Rh 5.37 1.54 2.17; Rh -5.37 1.54 2.17; Rh -5.37 -1.55 -2.24; Rh 5.37 -1.55 -2.24; Rh -2.68 -3.10 -4.43; Rh -4.02 -0.77 -4.43; Rh 2.68 -3.10 -4.43; Rh -1.34 3.87 -4.43; Rh 4.03 -0.77 -4.43; Rh 1.35 3.87 -4.43; Rh -4.03 -2.33 4.37; Rh 0.00 4.65 4.37; Rh 4.03 -2.33 4.37; Rh 0.00 0.00 -6.63; Rh 0.00 -1.55 6.56; Rh -1.34 0.78 6.56; Rh 1.34 0.78 6.56; Rh -5.37 0.00 4.37; Rh 5.38 0.00 4.37; Rh 6.71 -0.77 2.17; Rh -6.72 -0.77 2.17; Rh -6.72 0.77 -2.24; Rh 6.72 0.77 -2.24; Rh -1.34 -2.32 -6.63; Rh -2.68 0.00 -6.63; Rh 1.35 -2.32 -6.63; Rh -1.34 2.33 -6.63; Rh 2.69 0.00 -6.63; Rh 1.35 2.33 -6.63; Rh -2.69 -1.55 6.56; Rh 2.69 -1.55 6.56; Rh 0.00 3.10 6.56; Rh -4.03 0.78 6.56; Rh 4.03 0.78 6.56; Rh -4.03 -2.32 -6.63; Rh 4.03 -2.33 -6.63; Rh -5.37 0.00 -6.63; Rh 5.38 0.00 -6.63; Rh -5.37 -1.55 6.56; Rh 5.37 -1.55 6.56; Rh -1.34 -0.77 8.75; Rh 1.35 -0.77 8.75; Rh 0.00 1.55 8.75; Rh 0.00 -1.55 -8.81; Rh -1.34 0.78 -8.81; Rh 1.35 0.78 -8.81; Rh 0.00 -3.10 8.75; Rh -2.69 1.55 8.75; Rh 2.69 1.55 8.75; Rh -2.68 -1.55 -8.81; Rh 2.69 -1.55 -8.81; Rh 0.00 3.11 -8.81; Rh -6.72 0.77 6.56; Rh 6.72 0.77 6.56; Rh -2.69 -3.10 8.75; Rh -4.03 -0.77 8.75; Rh 2.69 -3.10 8.75; Rh 4.03 -0.77 8.75; Rh -1.34 -3.88 -8.82; Rh -4.03 0.78 -8.82; Rh 4.04 0.78 -8.82; Rh -8.06 0.00 -6.63; Rh -5.37 -1.55 -8.82; Rh 5.38 -1.55 -8.82; Rh 0.00 0.00 10.94; Rh -6.72 -0.77 8.75; Rh 6.72 -0.77 8.75; Rh -6.71 0.78 -8.82; Rh -1.34 -0.77 -11.01; Rh 1.35 -0.77 -11.01; Rh 0.01 1.56 -11.01; Rh -1.34 -2.32 10.94; Rh -2.68 0.00 10.94; Rh -1.34 2.33 10.94; Rh 1.35 -2.32 10.94; Rh 2.69 0.00 10.94; Rh 1.35 2.33 10.94; Rh 0.01 -3.10 -11.01; Rh -2.68 1.56 -11.01; Rh 2.69 1.56 -11.01; Rh -4.02 -0.77 -11.01; Rh -2.68 -3.10 -11.01; Rh 2.69 -3.10 -11.01; Rh 4.04 -0.77 -11.01; Rh -4.03 -2.32 10.94; Rh 4.03 -2.32 10.94; Rh -5.37 0.00 10.94; Rh 5.38 0.00 10.94; Rh -6.71 -0.77 -11.01; Rh 6.72 -0.77 -11.01; Rh 0.00 -1.55 13.13; Rh -1.34 0.78 13.13; Rh 1.35 0.78 13.13; Rh -2.68 -1.55 13.13; Rh 2.69 -1.55 13.13; Rh 0.00 3.11 13.13; Rh -8.06 0.00 10.94; Rh -1.34 -3.88 13.13; Rh -4.03 0.78 13.13; Rh 1.35 -3.88 13.13; Rh 4.04 0.78 13.13; Rh -5.37 -1.55 13.13; Rh 5.38 -1.55 13.13"}, "run_times": ["relaxations with the learned potential PET-MAD, which propose the guest's sites, 3 runs (108 to 144 atoms): 78 to 231 s each on 16 vCPUs (AMD EPYC, Intel Xeon).", "r²SCAN relaxation, 7 runs (108 to 144 atoms): 100 to 554 s each on 8 vCPUs (AMD EPYC, Intel Xeon).", "r²SCAN single point, with a search for lower electronic states, in the DFT code, 2 runs (108 to 144 atoms): 33 to 108 s each on one H200.", "r²SCAN single point, with a search for lower electronic states, in the DFT code, 3 runs (108 to 144 atoms): 517 to 1,338 s each on 16 vCPUs (Intel Xeon).", "PBEsol stresses of the perfect crystal, for its lattice, in the DFT code (1 atoms): 6 s on 16 vCPUs (AMD EPYC).", "PBEsol single point, with a search for lower electronic states, in the DFT code, 2 runs (108 atoms): 144 to 209 s each on 8 vCPUs (AMD EPYC).", "RPBE stresses of the perfect crystal, for its lattice, in the DFT code (1 atoms): 5 s on 16 vCPUs (AMD EPYC).", "RPBE single point, with a search for lower electronic states, in the DFT code, 2 runs (108 atoms): 247 to 941 s each on 8 vCPUs (AMD EPYC, Intel Xeon).", "r²SCAN single point, with a search for lower electronic states, in the DFT code, 3 runs (144 atoms): 61 to 226 s each on one H100.", "PBEsol single point, with a search for lower electronic states, in the DFT code (144 atoms): 458 s on 16 vCPUs (AMD EPYC).", "PBEsol single point, with a search for lower electronic states, in the DFT code, 2 runs (144 atoms): 31 to 54 s each on one H200.", "RPBE single point, with a search for lower electronic states, in the DFT code (144 atoms): 732 s on 16 vCPUs (AMD EPYC).", "RPBE single point, with a search for lower electronic states, in the DFT code, 2 runs (144 atoms): 31 to 49 s each on one H200.", "r²SCAN relaxation, 3 runs (144 atoms): 736 to 3,200 s each on 16 vCPUs (AMD EPYC, Intel Xeon).", "r²SCAN relaxation (144 atoms): 39 s on one H100.", "PBEsol single point, with a search for lower electronic states, in the DFT code (144 atoms): 43 s on one H100.", "RPBE single point, with a search for lower electronic states, in the DFT code (144 atoms): 61 s on one H100."]}